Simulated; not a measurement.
{"formula": "CsMnN2", "space_group": "Cmce", "property": "orbital make-up of the electronic states", "method": {"name": "r²SCAN, with Löwdin's projections of the states", "program": "our DFT code", "known_error": "In our tests on 61 crystals, our DFT code and VASP agreed within 0.05 eV on a centre and 1 point on a share nine times in ten, but another choice of orbitals often changes a share by 10 to 60% of itself, and typically moves a centre by 0.1 eV, or by 0.3 for an early metal's d and 0.7 for a metal's p."}, "notes": ["Our DFT code projects the states on free atoms' orbitals, made orthogonal by Löwdin's method, and our own script averages over energy, so counts and shares are approximate.", "A shell's centre is the mean energy of the middle 80% of its filled states, over all its element's atoms, and its marks are the means around their 10% and 90% points. Its count includes its share of the bonds, so a formally empty shell has one too.", "What a shell has below the lowest energy that is counted, as in the 2s bands of N, O and F, is left out, so its count can be short.", "Energies are from the Fermi level, and states are counted down to −12 eV, or −17 for Cs 5p. A shell may have gaps between its marks, so its centre is a mean and needn't be a level. Weight in a distant band can pull a mark far out, and the centre too.", "Densities of states are of both spins, and are converged to about 5%, except beside narrow peaks and in dips. Those at the Fermi level are averaged over about 0.1 eV, so beside a steep edge they take in its tail.", "The empty d shell of Cs isn't projected on, though those of Ca, Sr and Ba are. So the other atoms' figures take in part of that weight, and can read up to about a fifth higher than they would beside one of those three.", "The rest of the states lies in shells that aren't named, such as most elements' outer s, or in no orbital, as between the atoms. Most metals' empty p shells aren't projected on, so their neighbours' counts and shares take in part of that weight.", "These states are calculated without spin–orbit coupling, which would split Cs 5p.", "The remaining notes are on the crystal's structure and ground state.", "r²SCAN can give a metal moments that are too large, or that the real one lacks, and can choose the wrong order."], "caution": "The crystal's structure or ground state is in some doubt; see the notes after the results.", "structure": {"cell": {"a": 5.787, "b": 13.011, "c": 8.056}, "sites": [["Cs", "8f", 0, 0.1638, 0.062], ["Mn", "8f", 0, 0.0363, 0.639], ["N", "8e", 0.25, 0.4343, 0.25], ["N", "8f", 0, 0.0913, 0.436]], "relaxed_in": "r²SCAN", "starting_structure": "a guess, made by putting other elements into another crystal's structure, and relaxing or resizing it with learned potentials"}, "values": {"filled_shells": {"Cs 5p": {"electrons_per_atom": 5.9, "centre_eV": -8.97, "lower_mark_eV": -9.5, "upper_mark_eV": -8.0}, "Mn 3d": {"electrons_per_atom": 5.2, "centre_eV": -3.74, "lower_mark_eV": -5.7, "upper_mark_eV": -0.7}, "N 2p": {"electrons_per_atom": 4.1, "centre_eV": -3.8, "lower_mark_eV": -5.7, "upper_mark_eV": -1.4}}, "states_at_the_fermi_level_per_eV_per_atom": 0.24, "mean_states_per_eV_per_atom_in_ranges_from_the_fermi_level": {"−1.5 to 0 eV": 0.37, "−0.3 to 0 eV": 0.23, "0 to 0.3 eV": 0.18, "0 to 1.5 eV": 0.38}, "shares_at_the_fermi_level_percent": {"Mn 3d": 57, "N 2p": 36, "the rest": 7}, "states_at_the_fermi_level_per_eV_per_atom_of_its_element": {"Mn 3d": 0.55, "N 2p": 0.17}}, "ground_state": {"method": "r²SCAN", "program": "our DFT code", "energy_above_hull_meV_per_atom": 38, "magnetic_order": "antiferromagnetic"}, "notes_on_the_results": {"notes": ["Within 1.5 eV of the Fermi level the density of states, per eV and atom and averaged over about 0.1 eV, is highest (0.68) at −0.65 eV. It stays above half of that from −1.18 to −0.43 eV. Within 1.5 eV of the Fermi level it is lowest (0.14) at −1.40 eV.", "The remaining notes are on the crystal's structure and ground state.", "Without a U, r²SCAN may turn an insulating nitride with moments into a metal: in our tests HSE06 opened a gap of over 0.3 eV in 12 of 40 such metals."]}, "run_times": {"this_property": ["Our DFT code, r²SCAN single point with density of states (16 atoms, 245 k-points, 1,352-point k-mesh for the density of states, spin-polarised): 5.0 min on 16 vCPUs (Intel Xeon)."]}}